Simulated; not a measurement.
{"formula": "La5Pd2O12", "space_group": "C2/m", "property": "Bader charges", "method": {"name": "r²SCAN, with Bader's analysis of the density", "program": "our DFT code", "known_error": "In our tests on over 100 crystals, our DFT code's and VASP's mean charges of an element differed by 0.01 e in the median, and by about 0.3 e at most, in perchlorates, where our DFT code's match a calculation with all the electrons."}, "notes": ["Sites are numbered by element in the order of the structure's list, and are given only where an element's atoms differ by 0.05 e or more.", "A Bader charge is not an oxidation state: in a salt it's usually smaller, and in an alloy it also counts how the atoms share the space.", "Our own script averages the atoms' charges, and gives any maximum of the density on a bond between two like atoms of a non-metal or metalloid to those atoms.", "Electrons between the atoms, as in an electride, count as an atom's unless the density has a maximum there.", "The remaining notes are on the crystal's structure and ground state.", "Without a U, r²SCAN can turn an insulating oxide or halide with moments into a metal.", "r²SCAN can give a metal moments that are too large, or that the real one lacks, and can choose the wrong order."], "values": {"mean_charges_e": {"La": 2.15, "Pd": 1.54, "O": -1.15}, "charges_of_unlike_sites_e": {"La1": 2.19, "La2": 2.16, "La3": 2.13, "O1": -0.92, "O2": -1.0, "O3": -1.38, "O4": -1.13}, "mean_basin_volumes_Å3": {"La": 18.9, "Pd": 10.9, "O": 14.6}}, "structure": {"cell": {"a": 12.972, "b": 6.096, "c": 7.704, "beta": 107.12}, "sites": [["La", "2a", 0, 0, 0], ["La", "4i", 0.305, 0, 0.6628], ["La", "4i", 0.3068, 0, 0.1433], ["Pd", "4h", 0, 0.2457, 0.5], ["O", "4i", 0.0001, 0, 0.669], ["O", "4i", 0.499, 0, 0.6701], ["O", "8j", 0.1536, 0.2477, 0.0773], ["O", "8j", 0.1599, 0.261, 0.5794]], "relaxed_in": "r²SCAN", "starting_structure": "a guess, made by putting other elements into another crystal's structure, and relaxing or resizing it with learned potentials"}, "ground_state": {"method": "r²SCAN", "program": "our DFT code", "energy_above_hull_meV_per_atom": 0, "magnetic_order": "ferromagnetic"}, "run_times": {"this_property": ["Our DFT code, r²SCAN single point with Bader charges (19 atoms, 300 k-points, spin-polarised): 79 s on 16 vCPUs (AMD EPYC)."]}}